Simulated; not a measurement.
{"material": "P6₃22 Ni₃N(0001) on Pm-3m ScF₃(110)", "family": "metals on semiconductors and insulators", "design": {"substrate": "ScF3", "film": "Ni3N", "fit": 1}, "method": "One abrupt interface between two stoichiometric slabs in vacuum, at 0 K, with the film strained to the substrate. Indices are on the axes of each space group's standard setting. Each crystal was relaxed beforehand in r²SCAN+rVV10 in VASP. The learned potential PET-MAD ranked its faces and endings, and with D3 chose the arrangement, and but for magnetic metals and some other magnets set the film's thinning and inner displacements and each slab's far face, which DFT holds as they are. r²SCAN+rVV10 in our DFT code (PAW, 480 eV, dipole correction) relaxed up to 6 Å on each side of the interface, and the same atoms of each slab alone, for up to three pairs of endings. The values are those of the pair with the highest work of separation less the cost of its two cuts, which is the potential's less what the bare slabs gain in DFT. Band edges are those of the unstrained bulk crystals in HSE06, plus any spin–orbit shift from r²SCAN in VASP, lined up by the atoms' potentials in each slab's middle, and followed to the interface along any field there.", "check_against_measurements": {"summary": "The barriers were compared with published measurements on 249 pairs, whatever face was measured and with a pair's two barriers related by its measured gap, and were 0.45 eV off for electrons and 0.53 for holes (root mean square), with the largest misses on wide gaps. Their differences between two substrates under one metal beat predicting none, though for electrons only narrowly without the gaps of over 5 eV, but those between two metals on one substrate didn't: they were 0.44 eV off against 0.38, though 70% of those measured at 0.2 eV or more had the right sign. The works were compared with those of 62 pairs, mostly from liquid drops on ceramics or glass and then raised by 28% (the median by which the solid metals' calculated surface energies exceed their liquids' measured surface tensions), and were 0.76 J/m² too high on average, most of all on nitrides, SiC and diamond, and their differences were worse than predicting none (1.04 against 0.54 J/m²). The dipole is unchecked. Where two metals' barriers were calculated to differ by 0.65 eV or more, the measured difference was typically a third of that, so a ranking of metals is the calculation's, and may not hold in real contacts. The 25 electron barriers that were calculated at 0.6 eV or less, with 1.5 eV or more for holes, were 0.5 eV too low on average. About a fifth of the library was added after this comparison: most of its magnets, ordered alloys and semimetals, every crystal of over 24 atoms, and those with Pr, Nd or a noble gas. Eleven electron barriers with those metals, seven of them Cr's, were then 0.77 eV off, or 0.43 without Cr on BN, which was 2.2 eV too low. Three more were stopped unfinished.", "properties": {"electron barrier": {"bar": "missed, with an error in a change of substrate of 0.63 eV, against a bar of 0.40 and 1.31 for predicting no change", "least_change_taken_as_resolved": "0.65 eV"}, "hole barrier": {"bar": "missed, with an error in a change of substrate of 0.80 eV, against a bar of 0.40 and 1.71 for predicting no change", "least_change_taken_as_resolved": "0.8 eV"}}, "failed": {"a barrier's change between two metals on one substrate": "an error of 0.44 eV, against a bar of 0.40 and 0.38 for predicting no change", "work of separation": "an error in a change of 1.04 J/m², against a bar of 0.45 and 0.54 for predicting no change"}}, "known_limit": "Against measurements of liquid metals on crystals with a gap, this method's works of separation did worse than predicting no change. They are those of ideal, clean faces, and can be many times the measured ones, above all on diamond, SiC and nitrides.", "warnings": ["Nothing tests how far the two crystals would react in time, or whether this interface could be grown. Other faces, endings or oxygen contents can give very different values."], "caution": "Some of these results are doubtful; see the notes after them.", "substrate": {"formula": "ScF3", "space_group": "Pm-3m", "lattice_lengths_A": [4.032, 4.032, 4.032], "face": "(110)", "cells_in_the_ending": 1, "outer_planes_before_relaxing": "F, ScF at 1.4 Å, F₂ at 2.9 Å (the cut goes through a plane of F₂, and leaves it partly filled, with F)", "on_the_relaxed_bare_face": "each element's outermost atom lies at a depth of 0.0 Å for F and 1.8 Å for Sc", "hse06_gap_eV": 8.79, "r2scan_rvv10_gap_without_spin_orbit_coupling_eV": 6.98, "spin_orbit_coupling_included": false, "bare_ionisation_energy_eV": 12.95, "bare_electron_affinity_eV": 4.15}, "film": {"formula": "Ni3N", "space_group": "P6_322", "lattice_lengths_A": [4.57, 4.57, 4.228], "face": "(0001)", "cells_in_the_ending": 1, "outer_planes_before_relaxing": "Ni₃, N at 1.1 Å, Ni₃ at 2.1 Å", "on_the_relaxed_bare_face": "each element's outermost atom lies at a depth of 0.0 Å for Ni and 0.8 Å for N", "note": "The lattice lengths are the unstrained crystal's, and the bare levels the strained film's.", "bare_work_function_eV": 5.25}, "fit": "5 cells of Ni₃N(0001) on 4 of ScF₃(110), with [1-100] along [001], in 91.9 Å² and 232 atoms; the film is strained by +1.9% and −0.2% in the plane and −0.8% along its normal", "values": {"electron_barrier_eV": 2.78, "hole_barrier_eV": 6.01, "work_of_separation_J_per_m2": 0.67, "shortest_distance_across_A": 1.94, "interface_dipole_eV": -1.68}, "standard_errors": {}, "definitions": {"electron_barrier_eV": "The substrate's conduction edge less the Fermi level.", "hole_barrier_eV": "The Fermi level less the substrate's valence edge.", "work_of_separation_J_per_m2": "The energy to part the interface into two relaxed slabs, with the film still strained.", "shortest_distance_across_A": "The shortest distance between an atom of the substrate and one of the film.", "interface_dipole_eV": "How far joining raises the film's levels against the substrate's, from where a common vacuum level puts them."}, "search": ["the learned potential PET-MAD, with D3's dispersion, relaxed 32 placings of 2 pairs of endings, and has a work of separation of 0.76 J/m² for this one", "ScF₃ ends, before relaxing and in one cell of its face, in F, ScF at 1.4 Å, F₂ at 2.9 Å (the cut goes through a plane of F₂, and leaves it partly filled, with F)", "Ni₃N ends, before relaxing and in one cell of its face, in Ni₃, N at 1.1 Å, Ni₃ at 2.1 Å", "Ni₃N is chiral, and the search may have laid it in either hand"], "other_endings": ["in the same DFT with Ni₃N ending in N, Ni₃ at 1.1 Å, N at 2.1 Å, which ranks 0.14 J/m² behind: electron barrier 3.54 eV, hole barrier 5.25 eV, dipole −2.11 eV and work of separation 0.52 J/m², with a bare work function of 5.59 eV for Ni₃N and Ni–F nearest across (its joined cell's furthest atom, of F, moved 3.23 Å; less sure, for a rearranged joined cell and a rearranged bare slab)"], "bonding": "shortest distance across 1.94 Å (Ni–F, the film's atom first); contacts within 1.17 times their covalent radii and 0.7 Å of both atoms' shortest: Ni–F 4.4 per nm² at 1.94–2.01 Å, Ni–Sc 7.6 per nm² at 2.78–3.31 Å", "structure": {"cell_A": [[-8.063, 0.0, 0.0], [-4.032, -11.403, 0.0], [0.0, 0.0, 46.08]], "symbols": "F Sc F F F Sc F F F Sc F F F Sc F F F Sc F F F Sc F F F Sc F F F Sc F F F Sc F F F Sc F F F Sc F F F Sc F F F Sc F F F Sc F F F Sc F F F Sc F F F Sc F F F Sc F F F Sc F F F Sc F F F Sc F F F Sc F F F Sc F F F Sc F F F Sc F F F Sc F F F Sc F F F Sc F F N Ni Ni Ni N Ni Ni Ni N Ni Ni Ni N Ni Ni Ni N Ni Ni Ni N Ni Ni Ni N Ni Ni Ni N Ni Ni Ni N Ni Ni Ni N Ni Ni Ni N Ni Ni Ni N Ni Ni Ni N Ni Ni Ni N Ni Ni Ni N Ni Ni Ni N Ni Ni Ni N Ni Ni Ni N Ni Ni Ni N Ni Ni Ni N Ni Ni Ni N Ni Ni Ni N Ni Ni Ni N Ni Ni Ni N Ni Ni Ni N Ni Ni Ni N Ni Ni Ni N Ni Ni Ni N Ni Ni Ni N Ni Ni Ni N Ni Ni Ni", "substrate_atoms": 112, "positions_from_the_learned_potential_A": [[-8.06, -4.98, 6.81], [-8.06, -5.69, 8.5], [-6.04, -5.94, 8.53], [-8.06, -1.62, 9.73], [-8.06, -4.32, 9.9], [-8.06, -2.85, 11.29], [-6.04, -2.85, 11.31], [-8.06, -4.28, 12.71], [-8.06, -1.43, 12.71], [-8.06, -5.7, 14.13], [-6.05, -5.7, 14.13], [-8.06, -1.43, 15.56], [-8.06, -4.28, 15.56], [-8.06, -2.85, 16.98], [-6.05, -2.85, 16.98], [-8.06, -4.28, 18.41], [-8.06, -1.43, 18.41], [-8.06, -5.7, 19.83], [-6.05, -5.7, 19.83], [-8.06, -1.43, 21.26], [-8.06, -4.28, 21.26], [-8.06, -2.86, 22.67], [-6.04, -2.72, 22.77], [-7.94, -4.52, 23.86], [-8.17, -1.6, 24.31], [-8.08, -5.74, 25.42], [-6.04, -5.69, 25.68], [-8.45, -3.99, 26.33], [-4.03, -4.98, 6.81], [-4.03, -5.69, 8.5], [-10.07, -5.94, 8.53], [-4.03, -1.62, 9.73], [-4.03, -4.32, 9.9], [-4.03, -2.85, 11.29], [-2.01, -2.85, 11.31], [-4.03, -4.28, 12.71], [-4.03, -1.43, 12.71], [-4.03, -5.7, 14.13], [-2.02, -5.7, 14.13], [-4.03, -1.43, 15.56], [-4.03, -4.28, 15.56], [-4.03, -2.85, 16.98], [-2.02, -2.85, 16.98], [-4.03, -4.28, 18.41], [-4.03, -1.43, 18.41], [-4.03, -5.7, 19.83], [-2.02, -5.7, 19.83], [-4.03, -1.43, 21.26], [-4.03, -4.28, 21.26], [-4.03, -2.86, 22.66], [-2.01, -2.9, 22.73], [-4.15, -4.51, 23.87], [-3.91, -1.63, 24.31], [-3.99, -5.73, 25.43], [-10.07, -6.02, 25.3], [-3.61, -3.97, 26.35], [-8.06, -10.69, 6.81], [-8.06, -11.39, 8.5], [-2.01, -0.23, 8.53], [-8.06, -7.32, 9.73], [-8.06, -10.02, 9.9], [-8.06, -8.55, 11.29], [-6.04, -8.55, 11.31], [-8.06, -9.98, 12.71], [-8.06, -7.13, 12.71], [-4.03, 0.0, 14.13], [-2.02, 0.0, 14.13], [-8.06, -7.13, 15.56], [-8.06, -9.98, 15.56], [-8.06, -8.55, 16.98], [-6.05, -8.55, 16.98], [-8.06, -9.98, 18.41], [-8.06, -7.13, 18.41], [-4.03, 0.0, 19.83], [-2.02, 0.0, 19.83], [-8.06, -7.13, 21.26], [-8.06, -9.98, 21.26], [-8.05, -8.57, 22.64], [-6.05, -8.54, 22.63], [-8.0, -10.19, 23.88], [-7.91, -7.38, 24.29], [-8.07, -11.38, 25.44], [-6.04, -11.29, 25.66], [-8.24, -9.6, 26.46], [-4.03, -10.69, 6.81], [-12.09, -11.39, 8.5], [-6.04, -0.23, 8.53], [-4.03, -7.32, 9.73], [-4.03, -10.02, 9.9], [-4.03, -8.55, 11.29], [-10.08, -8.55, 11.31], [-4.03, -9.98, 12.71], [-4.03, -7.13, 12.71], [0.0, 0.0, 14.13], [-6.05, 0.0, 14.13], [-4.03, -7.13, 15.56], [-4.03, -9.98, 15.56], [-4.03, -8.55, 16.98], [-10.08, -8.55, 16.98], [-4.03, -9.98, 18.41], [-4.03, -7.13, 18.41], [0.0, 0.0, 19.83], [-6.05, 0.0, 19.83], [-4.03, -7.13, 21.26], [-4.03, -9.98, 21.26], [-4.04, -8.56, 22.64], [-10.08, -8.5, 22.8], [-4.11, -10.2, 23.86], [-4.18, -7.35, 24.28], [-12.06, -11.34, 25.45], [-6.04, -0.13, 25.32], [-3.77, -9.5, 26.37], [-7.37, -0.86, 39.27], [-8.69, -9.22, 38.4], [-7.39, -2.37, 38.4], [-6.03, -0.15, 38.41], [-10.05, -10.0, 37.38], [-6.0, -1.63, 36.29], [-11.41, -10.73, 36.3], [-8.73, -10.78, 36.29], [-7.37, -0.88, 35.27], [-8.71, -9.22, 34.22], [-7.39, -2.41, 34.21], [-6.02, -0.12, 34.23], [-10.06, -9.99, 33.17], [-6.0, -1.61, 32.14], [-11.43, -10.73, 32.15], [-8.72, -10.77, 32.13], [-7.37, -0.87, 31.11], [-8.71, -9.18, 30.05], [-7.36, -2.41, 30.08], [-6.02, -0.1, 30.08], [-10.07, -9.93, 28.92], [-6.01, -1.56, 28.05], [-11.46, -10.85, 28.15], [-8.69, -10.86, 28.15], [-7.37, -9.98, 39.27], [-4.65, -6.94, 38.4], [-3.36, -0.09, 38.4], [-6.03, -9.27, 38.41], [-6.02, -7.72, 37.38], [-6.0, -10.76, 36.29], [-7.38, -8.45, 36.3], [-4.7, -8.5, 36.29], [-7.37, -10.0, 35.27], [-4.68, -6.94, 34.22], [-3.36, -0.13, 34.21], [-6.02, -9.25, 34.23], [-6.02, -7.71, 33.17], [-6.02, -10.73, 32.14], [-7.39, -8.45, 32.13], [-4.7, -8.51, 32.13], [-7.38, -9.98, 31.08], [-4.71, -6.98, 30.04], [-3.34, -0.13, 30.09], [-6.02, -9.26, 30.01], [-6.01, -7.75, 28.84], [-5.98, -10.78, 28.04], [-7.34, -8.49, 27.88], [-4.71, -8.53, 27.86], [-7.37, -5.42, 39.27], [-4.65, -2.38, 38.4], [-7.39, -6.93, 38.4], [-6.03, -4.71, 38.41], [-6.02, -3.16, 37.38], [-6.0, -6.2, 36.29], [-7.38, -3.89, 36.3], [-4.7, -3.94, 36.29], [-7.37, -5.44, 35.27], [-4.68, -2.37, 34.22], [-7.39, -6.97, 34.21], [-6.02, -4.68, 34.23], [-6.02, -3.15, 33.17], [-6.01, -6.19, 32.11], [-7.37, -3.91, 32.13], [-4.7, -3.95, 32.13], [-7.37, -5.44, 31.05], [-4.7, -2.39, 30.08], [-7.33, -6.98, 30.02], [-6.01, -4.72, 29.98], [-6.03, -3.17, 28.92], [-6.0, -6.22, 27.84], [-7.39, -3.8, 27.94], [-4.68, -3.87, 27.96], [-3.34, -7.7, 39.27], [-8.69, -4.66, 38.4], [-3.36, -9.22, 38.4], [-10.06, -6.99, 38.41], [-1.99, -5.44, 37.38], [-10.03, -8.48, 36.29], [-3.35, -6.17, 36.3], [-8.73, -6.22, 36.29], [-3.34, -7.72, 35.27], [-8.71, -4.66, 34.22], [-3.36, -9.25, 34.21], [-10.05, -6.96, 34.23], [-1.99, -5.43, 33.17], [-10.05, -8.45, 32.13], [-3.37, -6.17, 32.14], [-8.7, -6.21, 32.13], [-3.36, -7.7, 31.1], [-8.7, -4.65, 30.03], [-3.37, -9.23, 30.05], [-10.05, -6.91, 30.12], [-1.99, -5.44, 28.87], [-10.05, -8.3, 28.14], [-3.43, -6.27, 28.13], [-8.63, -6.3, 28.12], [-3.34, -3.14, 39.27], [-0.62, -0.1, 38.4], [-3.36, -4.65, 38.4], [-2.0, -2.43, 38.41], [-1.99, -0.88, 37.38], [-1.97, -3.92, 36.29], [-3.35, -1.61, 36.3], [-0.66, -1.66, 36.29], [-3.34, -3.16, 35.27], [-0.65, -0.09, 34.22], [-3.36, -4.69, 34.21], [-1.98, -2.4, 34.23], [-1.99, -0.87, 33.17], [-1.97, -3.9, 32.13], [-3.36, -1.62, 32.15], [-0.65, -1.67, 32.15], [-3.35, -3.16, 31.1], [-0.67, -0.11, 30.12], [-3.34, -4.67, 30.03], [-1.98, -2.41, 30.1], [-1.99, -0.94, 28.93], [-1.96, -3.79, 28.09], [-3.45, -1.61, 28.1], [-8.61, -1.61, 28.09]], "relaxed_positions_A": [[-8.06, -4.98, 6.81], [-8.06, -5.69, 8.5], [-6.04, -5.94, 8.53], [-8.06, -1.62, 9.73], [-8.06, -4.32, 9.9], [-8.06, -2.85, 11.29], [-6.04, -2.85, 11.31], [-8.06, -4.28, 12.71], [-8.06, -1.43, 12.71], [-8.06, -5.7, 14.13], [-6.05, -5.7, 14.13], [-8.06, -1.43, 15.56], [-8.06, -4.28, 15.56], [-8.06, -2.85, 16.98], [-6.05, -2.85, 16.98], [-8.06, -4.28, 18.41], [-8.06, -1.43, 18.41], [-8.06, -5.7, 19.83], [-6.05, -5.7, 19.83], [-8.06, -1.43, 21.26], [-8.06, -4.28, 21.26], [-8.06, -2.86, 22.7], [-6.05, -2.72, 22.72], [-7.91, -4.51, 23.86], [-8.16, -1.6, 24.3], [-8.1, -5.74, 25.43], [-6.05, -5.68, 25.59], [-8.45, -3.97, 26.31], [-4.03, -4.98, 6.81], [-4.03, -5.69, 8.5], [-10.07, -5.94, 8.53], [-4.03, -1.62, 9.73], [-4.03, -4.32, 9.9], [-4.03, -2.85, 11.29], [-2.01, -2.85, 11.31], [-4.03, -4.28, 12.71], [-4.03, -1.43, 12.71], [-4.03, -5.7, 14.13], [-2.02, -5.7, 14.13], [-4.03, -1.43, 15.56], [-4.03, -4.28, 15.56], [-4.03, -2.85, 16.98], [-2.02, -2.85, 16.98], [-4.03, -4.28, 18.41], [-4.03, -1.43, 18.41], [-4.03, -5.7, 19.83], [-2.02, -5.7, 19.83], [-4.03, -1.43, 21.26], [-4.03, -4.28, 21.26], [-4.03, -2.86, 22.69], [-2.02, -2.89, 22.71], [-4.18, -4.5, 23.87], [-3.93, -1.61, 24.3], [-3.99, -5.72, 25.44], [-10.07, -5.92, 25.1], [-3.59, -3.96, 26.32], [-8.06, -10.69, 6.81], [-8.06, -11.39, 8.5], [-2.01, -0.23, 8.53], [-8.06, -7.32, 9.73], [-8.06, -10.02, 9.9], [-8.06, -8.55, 11.29], [-6.04, -8.55, 11.31], [-8.06, -9.98, 12.71], [-8.06, -7.13, 12.71], [-4.03, 0.0, 14.13], [-2.02, 0.0, 14.13], [-8.06, -7.13, 15.56], [-8.06, -9.98, 15.56], [-8.06, -8.55, 16.98], [-6.05, -8.55, 16.98], [-8.06, -9.98, 18.41], [-8.06, -7.13, 18.41], [-4.03, 0.0, 19.83], [-2.02, 0.0, 19.83], [-8.06, -7.13, 21.26], [-8.06, -9.98, 21.26], [-8.06, -8.57, 22.67], [-6.05, -8.55, 22.61], [-8.04, -10.19, 23.87], [-7.91, -7.37, 24.28], [-8.08, -11.37, 25.46], [-6.05, -11.25, 25.47], [-8.25, -9.56, 26.42], [-4.03, -10.69, 6.81], [-12.09, -11.39, 8.5], [-6.04, -0.23, 8.53], [-4.03, -7.32, 9.73], [-4.03, -10.02, 9.9], [-4.03, -8.55, 11.29], [-10.08, -8.55, 11.31], [-4.03, -9.98, 12.71], [-4.03, -7.13, 12.71], [0.0, 0.0, 14.13], [-6.05, 0.0, 14.13], [-4.03, -7.13, 15.56], [-4.03, -9.98, 15.56], [-4.03, -8.55, 16.98], [-10.08, -8.55, 16.98], [-4.03, -9.98, 18.41], [-4.03, -7.13, 18.41], [0.0, 0.0, 19.83], [-6.05, 0.0, 19.83], [-4.03, -7.13, 21.26], [-4.03, -9.98, 21.26], [-4.04, -8.57, 22.67], [-10.08, -8.48, 22.75], [-4.07, -10.19, 23.85], [-4.18, -7.35, 24.27], [-12.08, -11.34, 25.46], [-6.05, -0.09, 25.22], [-3.79, -9.5, 26.37], [-7.37, -0.84, 39.28], [-8.69, -9.2, 38.4], [-7.39, -2.36, 38.4], [-6.03, -0.13, 38.42], [-10.05, -9.98, 37.39], [-6.0, -1.62, 36.29], [-11.41, -10.72, 36.31], [-8.73, -10.77, 36.3], [-7.37, -0.86, 35.27], [-8.71, -9.2, 34.23], [-7.39, -2.4, 34.22], [-6.02, -0.11, 34.24], [-10.06, -9.98, 33.18], [-6.0, -1.6, 32.15], [-11.42, -10.71, 32.15], [-8.72, -10.75, 32.14], [-7.37, -0.86, 31.11], [-8.71, -9.16, 30.04], [-7.35, -2.4, 30.08], [-6.01, -0.09, 30.08], [-10.06, -9.92, 28.89], [-5.99, -1.55, 28.06], [-11.43, -10.86, 28.14], [-8.68, -10.86, 28.15], [-7.37, -9.96, 39.28], [-4.65, -6.92, 38.4], [-3.36, -0.08, 38.4], [-6.03, -9.25, 38.42], [-6.02, -7.7, 37.39], [-6.0, -10.74, 36.29], [-7.38, -8.44, 36.31], [-4.7, -8.49, 36.3], [-7.37, -9.99, 35.27], [-4.68, -6.92, 34.23], [-3.36, -0.11, 34.22], [-6.02, -9.23, 34.24], [-6.02, -7.7, 33.18], [-6.02, -10.72, 32.14], [-7.38, -8.44, 32.14], [-4.69, -8.48, 32.13], [-7.39, -9.97, 31.08], [-4.72, -6.96, 30.04], [-3.33, -0.12, 30.11], [-6.03, -9.24, 30.02], [-6.01, -7.76, 28.83], [-5.98, -10.76, 28.07], [-7.33, -8.5, 27.87], [-4.72, -8.54, 27.85], [-7.37, -5.4, 39.28], [-4.65, -2.36, 38.4], [-7.39, -6.92, 38.4], [-6.03, -4.69, 38.42], [-6.02, -3.14, 37.39], [-6.0, -6.18, 36.29], [-7.38, -3.88, 36.31], [-4.7, -3.93, 36.3], [-7.37, -5.42, 35.27], [-4.68, -2.36, 34.23], [-7.39, -6.96, 34.22], [-6.02, -4.67, 34.24], [-6.02, -3.14, 33.18], [-6.02, -6.17, 32.12], [-7.37, -3.9, 32.13], [-4.7, -3.93, 32.12], [-7.38, -5.42, 31.04], [-4.7, -2.37, 30.08], [-7.33, -6.98, 30.02], [-6.02, -4.7, 29.98], [-6.03, -3.17, 28.9], [-5.98, -6.19, 27.93], [-7.39, -3.77, 27.92], [-4.68, -3.83, 27.93], [-3.34, -7.68, 39.28], [-8.69, -4.64, 38.4], [-3.36, -9.2, 38.4], [-10.06, -6.97, 38.42], [-1.99, -5.42, 37.39], [-10.03, -8.46, 36.29], [-3.35, -6.16, 36.31], [-8.73, -6.21, 36.3], [-3.34, -7.7, 35.27], [-8.71, -4.64, 34.23], [-3.36, -9.24, 34.22], [-10.05, -6.95, 34.24], [-1.99, -5.42, 33.18], [-10.05, -8.45, 32.13], [-3.37, -6.15, 32.14], [-8.71, -6.19, 32.13], [-3.36, -7.69, 31.09], [-8.71, -4.63, 30.02], [-3.36, -9.22, 30.04], [-10.05, -6.88, 30.12], [-2.0, -5.42, 28.81], [-10.06, -8.28, 28.14], [-3.42, -6.29, 28.11], [-8.63, -6.3, 28.12], [-3.34, -3.12, 39.28], [-0.62, -0.08, 38.4], [-3.36, -4.64, 38.4], [-2.0, -2.41, 38.42], [-1.99, -0.86, 37.39], [-1.97, -3.9, 36.29], [-3.35, -1.6, 36.31], [-0.66, -1.64, 36.3], [-3.34, -3.14, 35.27], [-0.65, -0.08, 34.23], [-3.36, -4.68, 34.22], [-1.98, -2.39, 34.24], [-1.99, -0.85, 33.18], [-1.98, -3.9, 32.12], [-3.35, -1.62, 32.16], [-0.65, -1.65, 32.16], [-3.36, -3.16, 31.09], [-0.67, -0.08, 30.13], [-3.33, -4.65, 30.01], [-1.97, -2.38, 30.1], [-1.99, -0.92, 28.9], [-1.96, -3.75, 28.09], [-3.43, -1.58, 28.08], [-8.6, -1.58, 28.1]], "largest_force_eV_per_A": 0.031}, "notes_on_the_results": {"warnings": ["ScF₃'s bare levels, and so the dipole, are those of its partly filled plane, and may be far from a real surface's. So may the line-up, where the crystals hardly bond.", "Alone, the slab of ScF₃ has rearranged, moving an atom of F by 1.5 Å. Its bare levels are that slab's, and the work is measured against it."]}, "run_times": ["structure search with the learned potential PET-MAD and D3 (232 atoms): 787 s on 16 vCPUs (AMD EPYC).", "r²SCAN+rVV10 potentials and edges of a bulk crystal in our DFT code (4 atoms): 6 s on 16 vCPUs (AMD EPYC).", "HSE06 band edges of a bulk crystal in our DFT code (4 atoms): 5 s on 16 vCPUs (AMD EPYC).", "r²SCAN+rVV10 relaxation of a slab in our DFT code, 5 runs (112 to 232 atoms): 147 to 1,149 s each on 16 vCPUs (Intel Xeon).", "r²SCAN+rVV10 single point of a slab in our DFT code, 2 runs (232 atoms): 336 to 435 s each on 60 vCPUs (AMD EPYC).", "r²SCAN+rVV10 single point of a slab in our DFT code, 3 runs (112 to 120 atoms): 119 to 307 s each on 16 vCPUs (Intel Xeon)."]}